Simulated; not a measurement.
{"formula": "RaPa2S5", "space_group": "I4/mcm", "property": "lattice thermal conductivity", "of": {"temperature_K": 300}, "method": {"name": "harmonic phonons by finite displacements in r²SCAN+rVV10", "program": "Our DFT code for the forces and phonopy 4.13 for the interpolation, with our own scripts for the force constants and sums", "known_error": "In our tests of r²SCAN, 11 of 136 crystals with a measured structure had an imaginary mode, and in 7 crystals whose lowest mode was at 20i to 73i cm⁻¹, VASP's lay within 9 cm⁻¹ of it."}, "notes": ["The electrons are smeared by 0.15 eV, which weakens any anomaly that comes from the Fermi surface.", "The k-points can move a metal's low modes far: in our tests a denser mesh raised one by half in one metal, and made a large imaginary one real in another.", "The spectrum is that of this magnetic state, and weak moments that the real metal lacks could hide an instability.", "Wavevectors q are in the reciprocal axes of the conventional cell.", "The vibrations are calculated without spin–orbit coupling, which can shift them with such heavy atoms.", "The remaining notes are on the crystal's structure and ground state.", "Nearly all the compounds of Ra from which the hull is built are copies of like elements' compounds, so a missing competing phase is likelier than usual.", "Few compounds of Pa have been made, so a missing competing phase is likelier than usual.", "A partly filled 5f shell has several states in r²SCAN, and a calculation can end in one that is up to 0.1 eV per atom above the lowest, with another gap and another ranking of the magnetic orders.", "r²SCAN puts the filled 5f levels of protactinium too high and the empty ones too low, which can close a gap, and then makes its magnetic order unreliable.", "r²SCAN+rVV10 can give a metal moments that are too large, or that the real one lacks, and can choose the wrong order."], "caution": "Some of these results are doubtful; see the notes after them.", "values": {"conductivity_W_per_m_K": null}, "structure": {"cell": {"a": 7.55, "c": 13.914}, "sites": [["Ra", "4a", 0, 0, 0.25], ["Pa", "8h", 0.1586, 0.6586, 0], ["S", "4c", 0, 0, 0], ["S", "16l", 0.1471, 0.6471, 0.3745]], "relaxed_in": "r²SCAN+rVV10", "starting_structure": "a guess, made by putting other elements into another crystal's structure, with its cell estimated from like compounds, by learned potentials and a fit to DFT's volumes"}, "ground_state": {"method": "r²SCAN+rVV10", "program": "our DFT code", "energy_above_hull_meV_per_atom": 0, "magnetic_order": "ferromagnetic", "kind_of_order_is_decided_in_this_method": false}, "notes_on_the_results": {"notes": ["No conductivity was calculated, since the Boltzmann equation needs every phonon to be real.", "The imaginary modes weren't calculated again with more k-points, although too few can make one where the bands are steep.", "There are imaginary modes at 1 of the 4 wavevectors that were calculated. The lowest calculated mode is 37i cm⁻¹ at q = (1/2, 1/2, 0). It has 77% of its kinetic energy on Pa and 15% on S, and moves the atoms mostly perpendicular to c. Pa moves furthest. So in r²SCAN the crystal would distort at 0 K, but that functional can invent such a mode in a magnetic metal. In our test it gave a stable ferromagnet (hcp Co) a mode of about 250i cm⁻¹ in two codes, where PBEsol has a real one at 266 cm⁻¹.", "The remaining notes are on the crystal's structure and ground state.", "The ground state's moments on protactinium are the spins alone, without the orbital moments that spin–orbit coupling brings. The real moments on protactinium, and their order, may be quite different, or they may vanish.", "The magnetic order is undecided, since the lowest states are too close to rank with confidence.", "Spin–orbit coupling takes the ground state's density of states at the Fermi level from 0.21 to 0.47 per eV per atom."]}, "run_times": {"this_property": ["Our DFT code, r²SCAN+rVV10 single point, 36 runs (spin-polarised): from 2.5 min (16 atoms, 128 k-points) to 84 min (32 atoms, 64 k-points) on 16 vCPUs, summing to 15 h.", "phonopy, phonon spectrum and thermal properties from given force constants (16 atoms): 1 s on 4 vCPUs (AMD EPYC).", "phonopy, phonon density of states from given force constants (16 atoms): 1 s on 4 vCPUs (AMD EPYC).", "Together these used 236 vCPU-hours."]}}